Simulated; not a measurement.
{"film": "amorphous In–Ga–Zn oxide (In:Ga:Zn = 10:1:1)", "defect": "one Cl in place of an O", "series": "Cl atoms in place of O in amorphous In–Ga–Zn oxide (In:Ga:Zn = 10:1:1), from site to site", "method": "Plane-wave PAW DFT in our DFT code, at the one k-point (¼, ¼, ¼) and at the film's own fixed lattice. r²SCAN found the structures, with the middle of a smooth cutoff at 330 eV in the searches and then at 540 eV. HSE06, DD-PBE0 and HISS are single points at those structures, at 510 eV. DD-PBE0 has 1/ε∞ = 0.25 of exact exchange, by the film's calculated ε∞, and HISS is a double range-separated hybrid. An even number of electrons was relaxed without spin, and then tested for a lower magnetic state in r²SCAN, but not in the hybrids. \"HSE06, relaxed\" is no single point, but has each structure converged again in HSE06. At each charge DFT relaxed starting structures about the site. Where a first round of those gave a form of the wanted sort, with an even number of electrons, a learned potential proposed more. The lowest form of that sort was taken, which needn't be the lowest in the cell. Where hops were searched, it then settled, step by step, into any lower minimum that it reaches with its charge kept, either over less than 0.2 eV or, if that minimum is no hop away, by a way no higher than its lowest hop. The film wasn't annealed about it. At +1 it's the ion Cl⁻ at the chosen O's site, or within 2.5 Å of it. At −1, r²SCAN searched for a form that traps two further electrons on metals, of which one lies within 4.2 Å of that site or of the ion. Where there is none, or the level (+1/−1) lies over the conduction edge, it's a shallow donor as far as this search shows, and any such trap is at most metastable. Its starts had the ion at or beside its site, so that form and level are for an ion that has had no time to diffuse away. Parting into a neutral vacancy and a distant ion is often lower, and is estimated apart, where both were calculated. That adds the vacancy's formation energy to that of the added ion that is its cell's lowest in r²SCAN, with no interaction or barrier. Charge 0 wasn't searched, since all three traps of one electron that we tested gave it to the band in a larger cell. A hop moves the defect by over 1.5 Å, or changes which anions are bonded to each other. It keeps its charge all the way, and in r²SCAN has a barrier back of at least 0.15 eV. Ways on which the charge leaves for a band weren't aimed at, and don't count. A move of under 2.5 Å counts only if the ion both loses a metal and gains one. Changing places with an O was hardly searched. A hop may only cross the void that it's in, and leaving that can take several times as much, so the lowest doesn't show how mobile it is. Its hops were aimed at places between the film's atoms. Most leave its own site vacant, though an O may move in. Those by way of a second vacancy, which may be far lower, weren't searched. A hop's barrier is r²SCAN's highest saddle over the start, with no zero-point energy or correction for images. Where it has several, those within 0.1 eV of that one were tested too, and some lower ones, as where its prefactor is large. Its rate adds the waiting time over any of them that lengthens the wait by a quarter or more in some method. An untested one may still be the slowest. A rate is along that one way, and counts no time in any minimum but the start. A hop's end may fall further. A single hop may be undone, so these aren't the activation energies of diffusion. Climbing-image nudged elastic bands (NEBs) ran towards the likeliest neighbouring minima. A saddle was sought at each hump, and any that converged was relaxed down both sides, until saddles, or NEBs with no hump, joined the two ends, or a few rounds had run. The lowest hops found are given, with each sort of end in turn. Rates are from harmonic transition-state theory with quantum modes and no thermal expansion, times Skodje and Truhlar's tunnelling factor for a parabolic barrier. A prefactor is one saddle's rate divided by exp(−barrier/kT), so it includes the zero-point energy, which the barrier leaves out. Every method's rate has r²SCAN's prefactor, in which any other mode within 15 cm⁻¹ of zero counts as 15. The modes are the whole cell's, at the lower cutoff. Structures and charges are r²SCAN's. A way that was still unjoined after a few rounds of NEBs was dropped, unless those put it under every joined hop, in which case more were run. In, Ga and Zn count as bonded to O, F or N within 2.65, 2.35 and 2.5 Å, and to Cl within 0.35 more. Two anions are bonded within 2.1 Å, or 2.3 with Cl. A metal's count of O leaves out an added O₂. Its bond to O is broken or made if it passes that length by 0.15 Å on both sides.", "film's_making": "The film is modelled by 7 cubic, periodic and stoichiometric cells of 177 atoms, with no surface and no hydrogen of their own. A learned potential cooled each from a melt, at 30 K/ps from 1,900 to 700 K, at no pressure. Most compositions were cooled more slowly, but those like this one then tend to crystallise. 1 more of this film's cells was dropped for beginning to crystallise. r²SCAN relaxed the cells to zero pressure, though a cube keeps a shear stress of about 1 GPa, and aged them: it put a vacancy (neutral, and +2) or a proton at each O, or a hydride beside each metal atom, relaxed, undid that and relaxed again, and kept any form that was over 0.04 eV lower with no O–O or metal–metal bond. A wider search can still find lower ones. A sputtered or ALD film isn't made so, and its structure may differ.", "known_errors": "At 14 sites of seven such defects in two compositions, r²SCAN's search was repeated with about twice the starts and paths. Two, of F and Cl in an O's place, found lower starts and hadn't ended. Of the others' 14 lowest barriers, eight stayed within 0.05 eV, and six fell, by 3 to 23%, so a lower hop is often missed. Converged again in cells four times as large, in r²SCAN at the lower cutoff, 13 barriers moved by 0.06 eV (root mean square; 4% of their mean), and one of them by about 20%. Another, which moves 26 atoms, didn't converge there. At the same structures, 94 r²SCAN barriers, none of them O₂'s, differed in VASP by 0.05 eV (root mean square; 4% of their mean), and the oxide ion's by 9%. Against the RPA at the same structures, 131 barriers of F, Cl, N₂ and the oxide ion differed by 8% in r²SCAN, 4% in HSE06, 5% in DD-PBE0 and 14% in HISS (root mean squares, over their mean of 1.3 eV). These defects' prefactors weren't tested, and nor was the harmonic approximation.", "lab_check": "We know of no measured barrier or rate that is surely this defect's, so these values are unchecked.", "cell": {"atoms": "In60 Ga6 Zn6 O105", "side_Å": 13.31, "film's_density_g/cm³": 6.57}, "site": "cell 2, site 77 (In2GaZn), an O that was chosen at random, apart from its cell's others", "charges": [{"charge": "+1", "start": {"it_is": "a chloride ion", "its_anions": [{"atom": "Cl", "its_metals_(and_how_many_O_each_has)": "Zn at 2.39 Å (3 O), In at 2.49 Å (5 O), In at 2.66 Å (4 O)", "Bader_charge_e": -0.66}]}, "search": "18 relaxations at neighbouring places, 25 NEBs and 9 saddles, some of which may be the same", "hops": [{"hop": "Cl moves to another place", "its_move_Å": 5.13, "its_metals": {"kept": "none", "lost": "In2Zn", "gained": "In4"}, "from_its_site_at_the_start_and_the_end_Å": [0.7, 5.4], "an_O_ends_within_1_Å_of_where_it_was": false, "saddles_on_the_way": 2, "film's_change": {"furthest_move": "Cl by 5.13 Å", "move_over_0.5_Å": "1 Cl, 3 O and 3 In", "bonds_broken": "4 In–O", "bonds_made": "4 In–O and 1 Zn–O"}, "saddle": {"its_unstable_mode_moves_most": "Cl", "its_anions": [{"atom": "Cl", "its_metals_(and_how_many_O_each_has)": "In at 2.49 Å (4 O), In at 2.50 Å (5 O)", "Bader_charge_e": -0.65}], "atoms_within_3.5_Å_of_the_moving_Cl_xyz": "Cl 0.00 0.00 0.00; In -1.04 -0.50 -2.21; In 2.23 0.58 0.95; O -2.20 -1.23 -0.64; O 1.74 2.08 -0.40; O 1.33 -1.67 1.84; O 0.70 1.34 2.61; O -1.81 -0.53 2.43; Ga -2.90 -0.65 0.92; Ga -0.34 -1.64 2.72; In -0.01 3.18 -0.52; O 0.24 0.92 -3.15; In 0.69 -3.36 0.52; O 2.88 0.02 -1.98", "imaginary_wavenumber_cm⁻¹": 109}, "end": {"it_is": "a chloride ion", "its_anions": [{"atom": "Cl", "its_metals_(and_how_many_O_each_has)": "In at 2.44 Å (4 O), In at 2.71 Å (4 O), In at 2.75 Å (5 O), In at 2.78 Å (5 O)", "Bader_charge_e": -0.61}]}, "end_over_the_start_eV": {"r²SCAN": 1.39, "HSE06": 1.36, "DD-PBE0": 1.37, "HISS": 1.38, "HSE06, relaxed": 1.36}, "barrier_eV": {"r²SCAN": 3.21, "HSE06": 3.01, "DD-PBE0": 3.02, "HISS": 2.91}, "barrier's_range_across_methods": {"eV": 0.3, "percent_of_their_mean": 10}, "zero-point_change_eV": 0.06, "rates": {"100 °C": {"prefactor_THz": 2.5, "log10_of_the_rate_per_second": {"r²SCAN": -31.0, "HSE06": -28.3, "DD-PBE0": -28.4, "HISS": -27.0}, "range_in_decades": 4.0}, "250 °C": {"prefactor_THz": 3.7, "log10_of_the_rate_per_second": {"r²SCAN": -18.3, "HSE06": -16.4, "DD-PBE0": -16.5, "HISS": -15.5}, "range_in_decades": 2.8}, "400 °C": {"prefactor_THz": 4.4, "log10_of_the_rate_per_second": {"r²SCAN": -11.4, "HSE06": -9.9, "DD-PBE0": -10.0, "HISS": -9.2}, "range_in_decades": 2.2}}, "notes": ["At the saddle, a run in relaxed HSE06 failed."]}], "barriers_of_the_other_hops_that_were_found,_in_r²SCAN_at_the_lower_cutoff_eV": [3.29, 3.43], "notes": ["r²SCAN's search also met a minimum 0.52 eV under the start, with the defect 5.4 Å away and 5 of the atoms moved by over 0.5 Å."]}], "note_on_the_runs": "A run of rough relaxations has up to four, with the time of all and the steps of the longest.", "run_times": ["rough r²SCAN relaxations of a search, in our DFT code, 5 runs (177 atoms): 515 to 1,799 s each on 4 vCPUs (AMD EPYC, Intel Xeon).", "rough r²SCAN bands, with their saddles and descents, in our DFT code, 25 runs (177 atoms): 226 to 2,702 s each on 4 vCPUs (AMD EPYC, Intel Xeon).", "r²SCAN saddle search and single point, in our DFT code (177 atoms): 473 s on 8 vCPUs (Intel Xeon).", "single points in HSE06, DD-PBE0, HISS, with the search for lower states, in our DFT code, 2 runs (177 atoms): 53 to 55 s each on one H100.", "r²SCAN relaxation and single point, in our DFT code (177 atoms): 227 s on 8 vCPUs (AMD EPYC).", "HSE06 relaxation and single point, in our DFT code (177 atoms): 24 s on one H100.", "the whole cell's rough r²SCAN force constants, by finite differences, in our DFT code, 2 runs (177 atoms): 227 to 243 s each on one H100."]}